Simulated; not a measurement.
{"subject": "A substitution in water: the Si–O bond of Si(OSiH₃)₃–OH, attacked in water by water, helped by ethylenediamine, with 3 further water molecules", "context": "The cluster is a free molecule that stands for one site of SiO₂, with no lattice to hold it. The etchant is met in amine etchants and strippers. Clusters and etchants are crossed systematically, so this needn't be a workable etch, and one step's rate isn't a film's etch rate.", "cluster_smiles": "[SiH3]O[Si:1](O[SiH3])(O[SiH3])[OH:2]", "etchant_smiles": "[OH2:3].NCCN", "numbered_atoms": "1 is the centre, 2 leaves it, and 3 or an atom like it attacks. Protons on N, O, S and halogens are free to move, so the names are of the starting forms.", "total_charge": 0, "method": {"search": "A learned potential (OrbMol-v2), with a correction for the solvent that we fitted to DFT, searched at random for the complexes, intermediates and saddles, with protons passing directly or by way of the other molecules. It kept only paths on which the named etchant breaks the named bond, though a water may bind the centre too, and which leave the cluster's other bonds whole. So an attack by another of the molecules, on another bond or on a capping group may be faster. Most of that search ran on a quicker network that we taught to copy the potential, which then refined the lowest. All structures are closed shells, so no path by way of radicals, or of the solid's own electrons and holes, was searched.", "structures_and_vibrations": "B3LYP-D4 in PySCF, in a C-PCM continuum of water with SMD's radii (but at least 2 Å for metals), then converged the lowest candidates, followed each saddle downhill to both its ends by relaxations in short steps, and gave the vibrations, by differences of its forces. Its basis is def2-SVP on H to F, and def2-TZVP on heavier atoms without the main groups' f functions, with diffuse functions on N, chalcogens and halogens. Every structure, vibration and energy here is from DFT or beyond. ", "energies": "Final energies are single points by PySCF, in the def2-TZVPD basis with density fitting, in SMD's continuum of water at 25 °C, with SMD18's radii for Br and I and at least 2 Å for each metal. Elements past Kr have def2's scalar-relativistic core potentials, and there is no other relativity, no spin–orbit coupling and no counterpoise correction. The second continuum is C-PCM, with 1.2 times the van der Waals radii (1.32 Å for H, and at least 2.4 Å for metals) and no surface tensions. The values in a vacuum are on the same structures. There most ions with two or more negative charges don't bind their last electrons, which only the basis holds in.", "charges_and_bond_orders": "Charges, Wiberg's bond orders (both in intrinsic atomic orbitals) and frontier levels are ωB97M-V's in SMD. Atoms are numbered by their lines in that point's own structure, and angles are in degrees.", "free_energies": "A free energy adds to each method's energy the zero-point and thermal terms of a rigid rotor and harmonic oscillator, with Grimme's free-rotor entropy for soft modes, at 1 mol/L. Each state is the lowest arrangement that was found for it, with no symmetry number or entropy of conformers, so values are for one bond. Changes of conformer and of hydrogen bonds, the moves of protons away from an intermediate's centre or within the reactants' and products' complexes, and a metal's uptake of water are all taken to be fast.", "barriers_and_rates": "The barrier is the largest rise in free energy along the path, from the separate reactants, their complex, or any intermediate that is reached before that rise's top. B3LYP-D4, with estimated thermal terms, judges which minima off the path are so reached. But where such a minimum seemed deep enough to raise the barrier, and its way in lay within about 30 kJ/mol of that top, ωB97M-V at 25 °C settles it for all methods. Every method's barrier is along the path that is lowest by ωB97M-V, which needn't be its own lowest. Rates are Eyring's, with no tunnelling or recrossing. The continuum is that of pure water at 25 °C at every temperature, which is a rough stand-in for a hot or concentrated bath, and its own entropy is counted in the energy. Bringing molecules together costs a gas's entropy here, so a barrier from the separate reactants probably grows too fast with temperature, by roughly 15 kJ/mol in 100 K, and these rates give no reliable activation energy."}, "known_errors": "These calculations missed their check against measurements, in every method. On 31 measured rates of molecules in water, ωB97M-V's barriers are 13 kJ/mol (17%) off on average, which is over a hundredfold in rate. It orders 49 of 53 clearly different pairs of molecules' rates rightly, but its differences are about as far off as the measured ones are large. Against 19 etch rates of Si, Ge and their compounds, each taken as one site's barrier, it's 27 kJ/mol (30%) off, and orders only 16 of 21 clear pairs rightly, so it doesn't predict selectivities. Its 22 activation energies are 30 kJ/mol (51%) too low on average. No molecule tested an oxidation, fluoride's attack on Si, or any bond of Si or Ge but Si–O, and nothing tested HfO₂, ZrO₂, a low-k film or any III–V compound but AlN. For Si–O bonds, ωB97M-V's barriers are 13 kJ/mol (19%) too high on average for four methylsiloxanes with H₃O⁺ and OH⁻, but 30 (30%) too low against six etch rates of silica. Water's own path also runs in such a bath, so a barrier above water's doesn't mean that this etchant slows the step. In our own tests, three new searches in place of the one, with an earlier and less thorough way of following them up, moved 102 barriers by 4 kJ/mol (6%) on average, 13 of them by over 10, and by at most 26. Converging and vibrating the structures again in a triple-zeta basis on every atom moved 21 smaller cases' barriers by 1.2 kJ/mol (1.4%) on average, and by at most 4. The forces leave out the grid's response. Adding it, on a finer grid, moved 34 structures' free energies by 0.3 kJ/mol on average (0.4% of a typical barrier), and by at most 3.", "separate_reactants": {"about": "The zero of every level is the cluster alone at 1 mol/L, and the etchant together with its waters at 1 mol/L, each in the continuum.", "cluster": {"centre": "Si2", "centre's_charge": 1.96, "centre's_neighbours": [{"atoms": "Si2–O1", "group": "OH, which leaves", "length_ang": 1.63, "bond_order": 0.76, "charge": -0.91, "hydrogen_bonds_accepted": 0}, {"atoms": "Si2–O3", "group": "O(Si)", "length_ang": 1.622, "bond_order": 0.72, "charge": -1.02, "hydrogen_bonds_accepted": 0, "angle_from_the_leaving_atom": 111}, {"atoms": "Si2–O5", "group": "O(Si)", "length_ang": 1.616, "bond_order": 0.73, "charge": -1.02, "hydrogen_bonds_accepted": 0, "angle_from_the_leaving_atom": 106}, {"atoms": "Si2–O7", "group": "O(Si)", "length_ang": 1.622, "bond_order": 0.72, "charge": -1.02, "hydrogen_bonds_accepted": 0, "angle_from_the_leaving_atom": 111}], "highest_filled_eV": -11.045, "lowest_empty_eV": 0.694}, "etchant_with_its_waters": {"molecules": "C₂H₈N₂ + 4 H₂O", "highest_filled_eV": -9.673}}, "mechanism": "associative: the centre takes a new group, and the bond breaks afterwards", "lowest_path_found": [{"point": "the reactants' complex", "molecules": "Si₄H₉O₄⁻ + C₂H₉N₂⁺ + 4 H₂O", "free_energy_at_25_C_kJ_per_mol": {"PBE0-D3(BJ)": -14.1, "r²SCAN-D4": -12.8, "LC-ωPBE-D3(BJ)": -10.1, "ωB97M-V in C-PCM": -3.1}, "energy_without_thermal_terms_by_ωB97M-V_kJ_per_mol": -71.6, "centre": "Si3", "centre's_charge": 1.88, "centre's_neighbours": [{"atoms": "Si3–O8", "group": "O, which leaves", "length_ang": 1.587, "bond_order": 0.92, "charge": -1.04, "hydrogen_bonds_accepted": 3}, {"atoms": "Si3–O2", "group": "O(Si)", "length_ang": 1.643, "bond_order": 0.69, "charge": -1.01, "hydrogen_bonds_accepted": 0, "angle_from_the_leaving_atom": 112}, {"atoms": "Si3–O4", "group": "O(Si)", "length_ang": 1.638, "bond_order": 0.7, "charge": -1.01, "hydrogen_bonds_accepted": 0, "angle_from_the_leaving_atom": 114}, {"atoms": "Si3–O6", "group": "O(Si)", "length_ang": 1.646, "bond_order": 0.69, "charge": -1.02, "hydrogen_bonds_accepted": 0, "angle_from_the_leaving_atom": 112}]}, {"point": "saddle 1", "what": "Between the two ends of its descents, Si3–O16 forms and H29 moves from N13 to O8.", "unstable_mode_per_cm": "111i", "that_mode_mostly_changes": ["Si3–O16"], "free_energy_at_25_C_kJ_per_mol": {"PBE0-D3(BJ)": 47.9, "r²SCAN-D4": 40.3, "LC-ωPBE-D3(BJ)": 45.2, "ωB97M-V in C-PCM": 41.8}, "energy_without_thermal_terms_by_ωB97M-V_kJ_per_mol": -25.7, "centre": "Si3", "centre's_charge": 1.86, "centre's_neighbours": [{"atoms": "Si3–O8", "group": "OH, which leaves", "length_ang": 1.632, "bond_order": 0.77, "charge": -0.91, "hydrogen_bonds_accepted": 1}, {"atoms": "Si3–O2", "group": "O(Si)", "length_ang": 1.643, "bond_order": 0.7, "charge": -1.01, "hydrogen_bonds_accepted": 0, "angle_from_the_leaving_atom": 119}, {"atoms": "Si3–O4", "group": "O(Si)", "length_ang": 1.695, "bond_order": 0.61, "charge": -1.02, "hydrogen_bonds_accepted": 0, "angle_from_the_leaving_atom": 98}, {"atoms": "Si3–O6", "group": "O(Si)", "length_ang": 1.647, "bond_order": 0.69, "charge": -1.01, "hydrogen_bonds_accepted": 0, "angle_from_the_leaving_atom": 118}, {"atoms": "Si3–O16", "group": "OH₂", "length_ang": 2.247, "bond_order": 0.23, "charge": -0.72, "hydrogen_bonds_accepted": 1, "angle_from_the_leaving_atom": 86}], "other_changing_bonds": [{"atoms": "O8–H29", "length_ang": 1.039, "bond_order": 0.63}, {"atoms": "N13–H29", "length_ang": 1.591, "bond_order": 0.21}]}, {"point": "intermediate 1", "what": "an adduct", "molecules": "Si₄H₁₂O₅ + C₂H₈N₂ + 3 H₂O", "free_energy_at_25_C_kJ_per_mol": {"PBE0-D3(BJ)": 39.6, "r²SCAN-D4": 32.0, "LC-ωPBE-D3(BJ)": 38.3, "ωB97M-V in C-PCM": 36.0}, "energy_without_thermal_terms_by_ωB97M-V_kJ_per_mol": -39.1, "centre": "Si3", "centre's_charge": 1.85, "centre's_neighbours": [{"atoms": "Si3–O8", "group": "OH, which leaves", "length_ang": 1.66, "bond_order": 0.72, "charge": -0.9, "hydrogen_bonds_accepted": 1}, {"atoms": "Si3–O2", "group": "O(Si)", "length_ang": 1.669, "bond_order": 0.67, "charge": -1.02, "hydrogen_bonds_accepted": 0, "angle_from_the_leaving_atom": 119}, {"atoms": "Si3–O4", "group": "O(Si)", "length_ang": 1.746, "bond_order": 0.55, "charge": -1.02, "hydrogen_bonds_accepted": 0, "angle_from_the_leaving_atom": 93}, {"atoms": "Si3–O6", "group": "O(Si)", "length_ang": 1.669, "bond_order": 0.67, "charge": -1.02, "hydrogen_bonds_accepted": 0, "angle_from_the_leaving_atom": 120}, {"atoms": "Si3–O16", "group": "OH₂", "length_ang": 1.901, "bond_order": 0.41, "charge": -0.73, "hydrogen_bonds_accepted": 0, "angle_from_the_leaving_atom": 92}]}, {"point": "saddle 2", "what": "Between the two ends of its descents, H42 moves from O16 to N10.", "unstable_mode_per_cm": "606i", "that_mode_mostly_changes": ["N10–H42", "O16–H42"], "free_energy_at_25_C_kJ_per_mol": {"PBE0-D3(BJ)": 34.9, "r²SCAN-D4": 25.9, "LC-ωPBE-D3(BJ)": 33.3, "ωB97M-V in C-PCM": 34.4}, "energy_without_thermal_terms_by_ωB97M-V_kJ_per_mol": -37.7, "note": "By ωB97M-V, with the thermal terms, it lies under a neighbouring minimum, and so is no barrier from that side.", "centre": "Si3", "centre's_charge": 1.84, "centre's_neighbours": [{"atoms": "Si3–O8", "group": "OH, which leaves", "length_ang": 1.668, "bond_order": 0.71, "charge": -0.9, "hydrogen_bonds_accepted": 1}, {"atoms": "Si3–O2", "group": "O(Si)", "length_ang": 1.676, "bond_order": 0.66, "charge": -1.02, "hydrogen_bonds_accepted": 0, "angle_from_the_leaving_atom": 118}, {"atoms": "Si3–O4", "group": "O(Si)", "length_ang": 1.763, "bond_order": 0.53, "charge": -1.02, "hydrogen_bonds_accepted": 0, "angle_from_the_leaving_atom": 92}, {"atoms": "Si3–O6", "group": "O(Si)", "length_ang": 1.677, "bond_order": 0.66, "charge": -1.02, "hydrogen_bonds_accepted": 0, "angle_from_the_leaving_atom": 120}, {"atoms": "Si3–O16", "group": "OH₂", "length_ang": 1.844, "bond_order": 0.46, "charge": -0.78, "hydrogen_bonds_accepted": 0, "angle_from_the_leaving_atom": 93}], "other_changing_bonds": [{"atoms": "N10–H42", "length_ang": 1.354, "bond_order": 0.38}, {"atoms": "O16–H42", "length_ang": 1.159, "bond_order": 0.47}]}, {"point": "intermediate 2", "what": "an adduct", "molecules": "Si₄H₁₁O₅⁻ + C₂H₉N₂⁺ + 3 H₂O", "free_energy_at_25_C_kJ_per_mol": {"PBE0-D3(BJ)": 22.8, "r²SCAN-D4": 16.7, "LC-ωPBE-D3(BJ)": 17.5}, "energy_without_thermal_terms_by_ωB97M-V_kJ_per_mol": -66.3, "centre": "Si3", "centre's_charge": 1.84, "centre's_neighbours": [{"atoms": "Si3–O8", "group": "OH, which leaves", "length_ang": 1.678, "bond_order": 0.68, "charge": -0.87, "hydrogen_bonds_accepted": 2}, {"atoms": "Si3–O2", "group": "O(Si)", "length_ang": 1.796, "bond_order": 0.5, "charge": -1.01, "hydrogen_bonds_accepted": 1, "angle_from_the_leaving_atom": 91}, {"atoms": "Si3–O4", "group": "O(Si)", "length_ang": 1.782, "bond_order": 0.53, "charge": -1.01, "hydrogen_bonds_accepted": 1, "angle_from_the_leaving_atom": 90}, {"atoms": "Si3–O6", "group": "O(Si)", "length_ang": 1.683, "bond_order": 0.64, "charge": -1.01, "hydrogen_bonds_accepted": 0, "angle_from_the_leaving_atom": 117}, {"atoms": "Si3–O16", "group": "OH", "length_ang": 1.682, "bond_order": 0.7, "charge": -0.9, "hydrogen_bonds_accepted": 0, "angle_from_the_leaving_atom": 121}]}, {"point": "saddle 3", "what": "Between the two ends of its descents, H35 moves from N13 to O8.", "unstable_mode_per_cm": "329i", "that_mode_mostly_changes": ["N13–H35", "O8–H35"], "free_energy_at_25_C_kJ_per_mol": {"PBE0-D3(BJ)": 42.7, "r²SCAN-D4": 32.1, "LC-ωPBE-D3(BJ)": 40.8}, "energy_without_thermal_terms_by_ωB97M-V_kJ_per_mol": -26.1, "centre": "Si3", "centre's_charge": 1.84, "centre's_neighbours": [{"atoms": "Si3–O8", "group": "OH₂, which leaves", "length_ang": 1.896, "bond_order": 0.42, "charge": -0.76, "hydrogen_bonds_accepted": 0}, {"atoms": "Si3–O2", "group": "O(Si)", "length_ang": 1.669, "bond_order": 0.67, "charge": -1.02, "hydrogen_bonds_accepted": 0, "angle_from_the_leaving_atom": 85}, {"atoms": "Si3–O4", "group": "O(Si)", "length_ang": 1.667, "bond_order": 0.67, "charge": -1.01, "hydrogen_bonds_accepted": 0, "angle_from_the_leaving_atom": 88}, {"atoms": "Si3–O6", "group": "O(Si)", "length_ang": 1.735, "bond_order": 0.57, "charge": -1.02, "hydrogen_bonds_accepted": 0, "angle_from_the_leaving_atom": 177}, {"atoms": "Si3–O15", "group": "OH", "length_ang": 1.673, "bond_order": 0.7, "charge": -0.88, "hydrogen_bonds_accepted": 2, "angle_from_the_leaving_atom": 90}], "other_changing_bonds": [{"atoms": "O8–H35", "length_ang": 1.131, "bond_order": 0.51}, {"atoms": "N13–H35", "length_ang": 1.394, "bond_order": 0.34}]}, {"point": "intermediate 3", "what": "an adduct", "molecules": "Si₄H₁₂O₅ + C₂H₈N₂ + 3 H₂O", "free_energy_at_25_C_kJ_per_mol": {"PBE0-D3(BJ)": 39.2, "r²SCAN-D4": 31.3, "LC-ωPBE-D3(BJ)": 38.5, "ωB97M-V in C-PCM": 36.5}, "energy_without_thermal_terms_by_ωB97M-V_kJ_per_mol": -38.8, "centre": "Si3", "centre's_charge": 1.85, "centre's_neighbours": [{"atoms": "Si3–O8", "group": "OH₂, which leaves", "length_ang": 1.89, "bond_order": 0.42, "charge": -0.74, "hydrogen_bonds_accepted": 0}, {"atoms": "Si3–O2", "group": "O(Si)", "length_ang": 1.671, "bond_order": 0.67, "charge": -1.02, "hydrogen_bonds_accepted": 0, "angle_from_the_leaving_atom": 85}, {"atoms": "Si3–O4", "group": "O(Si)", "length_ang": 1.67, "bond_order": 0.67, "charge": -1.02, "hydrogen_bonds_accepted": 0, "angle_from_the_leaving_atom": 86}, {"atoms": "Si3–O6", "group": "O(Si)", "length_ang": 1.747, "bond_order": 0.55, "charge": -1.02, "hydrogen_bonds_accepted": 0, "angle_from_the_leaving_atom": 176}, {"atoms": "Si3–O15", "group": "OH", "length_ang": 1.661, "bond_order": 0.72, "charge": -0.91, "hydrogen_bonds_accepted": 1, "angle_from_the_leaving_atom": 91}]}, {"point": "saddle 4", "what": "Between the two ends of its descents, Si3–O8 breaks and H40 moves from O15 to N10.", "unstable_mode_per_cm": "112i", "that_mode_mostly_changes": ["Si3–O8"], "free_energy_at_25_C_kJ_per_mol": {"PBE0-D3(BJ)": 50.6, "r²SCAN-D4": 41.5, "LC-ωPBE-D3(BJ)": 49.7, "ωB97M-V in C-PCM": 40.1}, "energy_without_thermal_terms_by_ωB97M-V_kJ_per_mol": -28.1, "centre": "Si3", "centre's_charge": 1.87, "centre's_neighbours": [{"atoms": "Si3–O8", "group": "OH₂, which leaves", "length_ang": 2.279, "bond_order": 0.22, "charge": -0.76, "hydrogen_bonds_accepted": 0}, {"atoms": "Si3–O2", "group": "O(Si)", "length_ang": 1.643, "bond_order": 0.7, "charge": -1.01, "hydrogen_bonds_accepted": 0, "angle_from_the_leaving_atom": 81}, {"atoms": "Si3–O4", "group": "O(Si)", "length_ang": 1.648, "bond_order": 0.69, "charge": -1.02, "hydrogen_bonds_accepted": 0, "angle_from_the_leaving_atom": 80}, {"atoms": "Si3–O6", "group": "O(Si)", "length_ang": 1.689, "bond_order": 0.62, "charge": -1.03, "hydrogen_bonds_accepted": 0, "angle_from_the_leaving_atom": 177}, {"atoms": "Si3–O15", "group": "OH", "length_ang": 1.63, "bond_order": 0.78, "charge": -0.91, "hydrogen_bonds_accepted": 1, "angle_from_the_leaving_atom": 85}], "other_changing_bonds": [{"atoms": "N10–H40", "length_ang": 1.606, "bond_order": 0.2}, {"atoms": "O15–H40", "length_ang": 1.036, "bond_order": 0.64}]}, {"point": "the products' complex", "molecules": "Si₄H₉O₄⁻ + C₂H₉N₂⁺ + 4 H₂O", "free_energy_at_25_C_kJ_per_mol": {"PBE0-D3(BJ)": -2.4, "r²SCAN-D4": -4.7, "LC-ωPBE-D3(BJ)": 1.1, "ωB97M-V in C-PCM": 7.3}, "energy_without_thermal_terms_by_ωB97M-V_kJ_per_mol": -62.8, "centre": "Si3", "centre's_charge": 1.88, "centre's_neighbours": [{"atoms": "Si3–O8", "group": "OH₂, which leaves", "length_ang": 5.345, "bond_order": 0, "charge": -0.79, "hydrogen_bonds_accepted": 2}, {"atoms": "Si3–O2", "group": "O(Si)", "length_ang": 1.644, "bond_order": 0.69, "charge": -1.02, "hydrogen_bonds_accepted": 0}, {"atoms": "Si3–O4", "group": "O(Si)", "length_ang": 1.643, "bond_order": 0.68, "charge": -1.02, "hydrogen_bonds_accepted": 0}, {"atoms": "Si3–O6", "group": "O(Si)", "length_ang": 1.643, "bond_order": 0.69, "charge": -1.02, "hydrogen_bonds_accepted": 0}, {"atoms": "Si3–O9", "group": "O", "length_ang": 1.582, "bond_order": 0.94, "charge": -1.04, "hydrogen_bonds_accepted": 3}], "imaginary_modes_counted_as_real_per_cm": ["14i"]}], "barrier": {"at_25_C_kJ_per_mol": {"ωB97M-V": 52.1, "PBE0-D3(BJ)": 64.7, "r²SCAN-D4": 54.4, "LC-ωPBE-D3(BJ)": 59.8, "ωB97M-V in C-PCM": 47.6}, "range_over_the_methods_kJ_per_mol": 17.1, "that_range_as_percent_of_ωB97M-V's_barrier": 33, "by_ωB97M-V_it_runs": "from the reactants' complex to saddle 4", "its_parts_by_ωB97M-V_kJ_per_mol": {"energy_in_a_vacuum": 11.1, "the_continuum": 32.4, "zero_point_energy": -1.3, "thermal_enthalpy": -5.1, "minus_T_times_entropy": 15.0}, "the_same_rise_by_the_structures'_B3LYP-D4_kJ_per_mol": 65.0}, "rates": [{"celsius": 25, "barrier_by_ωB97M-V_kJ_per_mol": 52.1, "log10_of_the_rate_per_second_with_1_mol_per_L_of_etchant": {"ωB97M-V": 3.7, "PBE0-D3(BJ)": 1.5, "r²SCAN-D4": 3.3, "LC-ωPBE-D3(BJ)": 2.3, "ωB97M-V in C-PCM": 4.5}, "log10_of_the_dilute_rate_constant_from_the_separate_reactants_by_ωB97M-V_L_per_mol_s": 4.8}, {"celsius": 80, "barrier_by_ωB97M-V_kJ_per_mol": 57.7, "log10_of_the_rate_per_second_with_1_mol_per_L_of_etchant": {"ωB97M-V": 4.3, "PBE0-D3(BJ)": 3.0, "r²SCAN-D4": 4.6, "LC-ωPBE-D3(BJ)": 3.7, "ωB97M-V in C-PCM": 4.5}}], "another_path": {"mechanism": "associative: the centre takes a new group, and the bond breaks afterwards", "points": ["the reactants' complex", "saddle 1", "intermediate 1", "saddle 2", "intermediate 2", {"point": "saddle 5", "what": "Between the two ends of its descents, Si3–O8 breaks, H26 moves from N13 to O8 and H40 moves from O15 to N10.", "unstable_mode_per_cm": "100i", "that_mode_mostly_changes": ["Si3–O8"], "free_energy_at_25_C_kJ_per_mol": {"ωB97M-V": 49.2, "PBE0-D3(BJ)": 50.3, "r²SCAN-D4": 42.8, "LC-ωPBE-D3(BJ)": 50.1, "ωB97M-V in C-PCM": 48.5}, "energy_without_thermal_terms_by_ωB97M-V_kJ_per_mol": -24.1, "centre": "Si3", "centre's_charge": 1.86, "centre's_neighbours": [{"atoms": "Si3–O8", "group": "OH₂, which leaves", "length_ang": 2.217, "bond_order": 0.24, "charge": -0.71, "hydrogen_bonds_accepted": 1}, {"atoms": "Si3–O2", "group": "O(Si)", "length_ang": 1.65, "bond_order": 0.69, "charge": -1.01, "hydrogen_bonds_accepted": 0, "angle_from_the_leaving_atom": 81}, {"atoms": "Si3–O4", "group": "O(Si)", "length_ang": 1.648, "bond_order": 0.69, "charge": -1.01, "hydrogen_bonds_accepted": 0, "angle_from_the_leaving_atom": 81}, {"atoms": "Si3–O6", "group": "O(Si)", "length_ang": 1.694, "bond_order": 0.61, "charge": -1.02, "hydrogen_bonds_accepted": 0, "angle_from_the_leaving_atom": 178}, {"atoms": "Si3–O15", "group": "OH", "length_ang": 1.631, "bond_order": 0.78, "charge": -0.91, "hydrogen_bonds_accepted": 1, "angle_from_the_leaving_atom": 84}], "other_changing_bonds": [{"atoms": "O8–H26", "length_ang": 1.044, "bond_order": 0.63}, {"atoms": "N10–H40", "length_ang": 1.588, "bond_order": 0.21}, {"atoms": "N13–H26", "length_ang": 1.582, "bond_order": 0.22}, {"atoms": "O15–H40", "length_ang": 1.041, "bond_order": 0.63}]}, "the products' complex"], "barrier_at_25_C_kJ_per_mol": {"ωB97M-V": 55.6, "PBE0-D3(BJ)": 64.4, "r²SCAN-D4": 55.6, "LC-ωPBE-D3(BJ)": 60.1, "ωB97M-V in C-PCM": 51.5}}, "a_third_path": {"mechanism": "associative: the centre takes a new group, and the bond breaks afterwards", "points": ["the reactants' complex", {"point": "saddle 6", "what": "Between the two ends of its descents, Si3–O16 forms, H29 moves from N13 to O8 and H36 moves from O16 to N10.", "unstable_mode_per_cm": "93i", "that_mode_mostly_changes": ["Si3–O16"], "free_energy_at_25_C_kJ_per_mol": {"ωB97M-V": 51.6, "PBE0-D3(BJ)": 56.2, "r²SCAN-D4": 47.9, "LC-ωPBE-D3(BJ)": 53.2, "ωB97M-V in C-PCM": 52.1}, "energy_without_thermal_terms_by_ωB97M-V_kJ_per_mol": -24.6, "centre": "Si3", "centre's_charge": 1.85, "centre's_neighbours": [{"atoms": "Si3–O8", "group": "OH, which leaves", "length_ang": 1.633, "bond_order": 0.77, "charge": -0.91, "hydrogen_bonds_accepted": 1}, {"atoms": "Si3–O2", "group": "O(Si)", "length_ang": 1.645, "bond_order": 0.7, "charge": -1.01, "hydrogen_bonds_accepted": 0, "angle_from_the_leaving_atom": 120}, {"atoms": "Si3–O4", "group": "O(Si)", "length_ang": 1.7, "bond_order": 0.6, "charge": -1.02, "hydrogen_bonds_accepted": 0, "angle_from_the_leaving_atom": 97}, {"atoms": "Si3–O6", "group": "O(Si)", "length_ang": 1.663, "bond_order": 0.67, "charge": -1.0, "hydrogen_bonds_accepted": 1, "angle_from_the_leaving_atom": 121}, {"atoms": "Si3–O16", "group": "OH₂", "length_ang": 2.181, "bond_order": 0.26, "charge": -0.72, "hydrogen_bonds_accepted": 1, "angle_from_the_leaving_atom": 84}], "other_changing_bonds": [{"atoms": "O8–H29", "length_ang": 1.038, "bond_order": 0.63}, {"atoms": "N13–H29", "length_ang": 1.595, "bond_order": 0.21}, {"atoms": "O16–H36", "length_ang": 1.032, "bond_order": 0.65}]}, "intermediate 2", "saddle 5", "the products' complex"], "barrier_at_25_C_kJ_per_mol": {"ωB97M-V": 58.1, "PBE0-D3(BJ)": 70.3, "r²SCAN-D4": 60.8, "LC-ωPBE-D3(BJ)": 63.3, "ωB97M-V in C-PCM": 55.1}}, "other_saddles_or_held_points": {"about": "These are the structures' own B3LYP-D4 energies, with no thermal terms, above the reactants' complex. None is on the paths above.", "list": [{"between": ["intermediate 2", "an adduct"], "is_a_saddle": true, "energy_kJ_per_mol": 47.1, "changing_bonds_ang": ["O–H 1.27", "N–H 1.23"]}, {"between": ["the products' complex", "an adduct"], "is_a_saddle": true, "energy_kJ_per_mol": 64.7, "changing_bonds_ang": ["Si–O 1.94", "O–H 1.19", "N–H 1.32"]}, {"between": ["the reactants' complex", "an adduct"], "is_a_saddle": true, "energy_kJ_per_mol": 65.1, "changing_bonds_ang": ["Si–O 1.99", "N–H 1.31", "O–H 1.19"]}, {"between": ["intermediate 2", "an adduct"], "is_a_saddle": true, "energy_kJ_per_mol": 65.2, "changing_bonds_ang": ["O–H 2.13"]}]}, "starts_in_the_search": 9558, "series": ["Si–OH, with OH or OSiH₃ on the centre, in which what changes is the number of OSiH₃ groups on the centre", "Si(OSiH₃)₃–OH with each etchant"], "structures_ang": {"the separate cluster": ["O -2.136 1.673 -0.412", "Si -0.853 0.694 -0.181", "O -0.679 -0.334 -1.424", "Si -0.400 -1.881 -1.924", "O -1.164 -0.119 1.180", "Si -0.639 -0.753 2.608", "O 0.509 1.562 -0.025", "Si 2.131 1.660 -0.311", "H -2.162 2.243 -1.194", "H -0.120 -2.741 -0.749", "H 0.766 -1.879 -2.837", "H -1.598 -2.378 -2.639", "H -0.802 -2.225 2.562", "H 0.788 -0.408 2.813", "H -1.459 -0.191 3.706", "H 2.403 2.894 -1.083", "H 2.575 0.473 -1.080", "H 2.839 1.712 0.989"], "the reactants' complex": ["Si 2.001 -1.866 2.150", "O 1.212 -2.101 0.725", "Si 0.959 -1.379 -0.729", "O -0.338 -2.153 -1.362", "Si -1.465 -2.122 -2.557", "O 2.246 -1.764 -1.681", "Si 3.541 -1.067 -2.416", "O 0.764 0.191 -0.600", "O -0.489 1.552 -2.489", "N -0.850 1.306 1.275", "C -1.714 0.355 2.022", "C -2.606 -0.468 1.105", "N -3.588 0.359 0.393", "O -2.540 2.606 -0.884", "O 1.382 2.383 2.752", "O 2.688 1.682 0.455", "H 3.439 -1.597 1.903", "H 1.414 -0.721 2.885", "H 1.857 -3.099 2.958", "H -0.829 -1.810 -3.861", "H -2.500 -1.104 -2.260", "H -2.098 -3.460 -2.622", "H 4.502 -0.564 -1.403", "H 4.200 -2.098 -3.251", "H 3.108 0.064 -3.274", "H -4.090 -0.212 -0.290", "H 0.129 2.209 -2.842", "H -1.402 2.014 0.768", "H -0.185 1.793 1.910", "H -0.251 0.814 0.547", "H -1.052 -0.312 2.590", "H -2.314 0.934 2.741", "H -1.984 -0.988 0.361", "H -3.080 -1.249 1.725", "H -4.293 0.707 1.047", "H 1.994 1.099 0.028", "H -2.960 1.784 -0.500", "H -1.843 2.270 -1.493", "H 0.032 1.044 -1.799", "H 1.945 2.122 1.978", "H 1.589 1.730 3.438", "H 3.468 1.117 0.555"], "saddle 1": ["Si -1.868 -1.492 -2.520", "O -1.242 -1.041 -1.066", "Si 0.278 -0.967 -0.448", "O 1.117 -1.682 -1.735", "Si 2.288 -1.203 -2.772", "O 0.667 -2.071 0.711", "Si 1.718 -3.339 0.752", "O 1.054 0.469 -0.422", "O 3.075 0.496 1.456", "N -2.560 1.757 0.421", "C -1.930 2.509 -0.676", "C -0.843 3.447 -0.165", "N 0.202 2.737 0.594", "O -2.394 -2.379 2.016", "O 0.950 0.438 3.229", "O -0.908 -0.180 1.291", "H -1.242 -0.734 -3.630", "H -3.318 -1.187 -2.480", "H -1.681 -2.945 -2.753", "H 1.867 -0.020 -3.567", "H 2.559 -2.326 -3.703", "H 3.545 -0.865 -2.056", "H 1.288 -4.424 -0.163", "H 1.722 -3.850 2.142", "H 3.090 -2.907 0.389", "H 1.014 3.345 0.717", "H 2.460 0.443 0.687", "H -2.970 2.399 1.103", "H 0.668 1.342 -0.013", "H -3.335 1.198 0.059", "H -1.495 1.781 -1.378", "H -2.662 3.112 -1.243", "H -1.304 4.248 0.442", "H -0.370 3.931 -1.033", "H -0.126 2.521 1.538", "H -0.312 0.116 2.022", "H -1.851 -1.594 1.761", "H -1.872 -3.137 1.715", "H 3.586 -0.327 1.428", "H 0.885 1.314 3.637", "H 1.769 0.473 2.676", "H -1.519 0.595 1.039"], "intermediate 1": ["Si 1.384 -3.207 1.195", "O 0.236 -2.053 0.956", "Si -0.064 -1.055 -0.347", "O 1.143 -1.846 -1.329", "Si 2.429 -1.415 -2.227", "O -1.290 -1.399 -1.426", "Si -1.302 -2.219 -2.851", "O 0.703 0.416 -0.412", "O -0.768 0.542 3.151", "N -2.954 1.431 -0.483", "C -2.150 2.353 -1.305", "C -1.356 3.334 -0.450", "N -0.446 2.663 0.494", "O 1.845 -0.132 3.463", "O 2.943 0.665 1.108", "O -1.461 -0.337 0.725", "H 1.194 -4.375 0.301", "H 1.230 -3.666 2.598", "H 2.760 -2.681 1.027", "H 3.574 -0.974 -1.384", "H 2.119 -0.318 -3.182", "H 2.868 -2.599 -3.011", "H -0.413 -1.600 -3.866", "H -2.696 -2.161 -3.358", "H -0.923 -3.642 -2.675", "H 0.266 3.320 0.816", "H -1.261 0.069 3.838", "H -3.583 1.956 0.131", "H 0.243 1.258 -0.065", "H -3.557 0.864 -1.084", "H -1.463 1.747 -1.916", "H -2.782 2.935 -1.999", "H -2.057 4.010 0.074", "H -0.753 3.960 -1.126", "H -0.948 2.366 1.333", "H -1.199 -0.019 1.633", "H 2.292 0.350 4.174", "H 2.303 0.151 2.629", "H 0.184 0.304 3.307", "H 3.615 0.053 0.770", "H 2.170 0.556 0.496", "H -2.074 0.392 0.278"], "saddle 2": ["Si 1.490 -3.239 0.919", "O 0.322 -2.084 0.847", "Si -0.077 -1.008 -0.374", "O 1.108 -1.736 -1.456", "Si 2.349 -1.229 -2.375", "O -1.323 -1.333 -1.448", "Si -1.336 -2.097 -2.902", "O 0.702 0.467 -0.419", "O -0.626 0.426 3.214", "N -2.977 1.314 -0.254", "C -2.272 2.322 -1.075", "C -1.488 3.311 -0.220", "N -0.478 2.659 0.629", "O 1.999 -0.274 3.392", "O 2.985 0.642 1.033", "O -1.399 -0.369 0.740", "H 1.250 -4.345 -0.041", "H 1.431 -3.803 2.292", "H 2.854 -2.694 0.708", "H 1.987 -0.088 -3.259", "H 2.780 -2.358 -3.242", "H 3.522 -0.812 -1.559", "H -0.491 -1.416 -3.915", "H -2.742 -2.061 -3.380", "H -0.919 -3.517 -2.794", "H 0.223 3.343 0.921", "H -1.097 -0.080 3.893", "H -3.569 1.769 0.448", "H 0.243 1.282 -0.022", "H -3.608 0.762 -0.842", "H -1.596 1.783 -1.755", "H -2.989 2.886 -1.694", "H -2.196 3.915 0.378", "H -0.974 4.003 -0.904", "H -0.897 2.308 1.492", "H -1.107 -0.094 1.647", "H 2.474 0.180 4.104", "H 2.415 0.052 2.552", "H 0.328 0.177 3.323", "H 3.644 0.052 0.637", "H 2.188 0.563 0.446", "H -2.132 0.422 0.315"], "intermediate 2": ["Si -2.934 1.023 -0.630", "O -1.317 0.819 -0.514", "Si -0.199 -0.393 -1.227", "O 0.909 -1.571 -1.975", "Si 2.356 -1.269 -2.675", "O 0.723 0.850 -1.891", "Si 0.498 2.436 -2.228", "O 0.242 -0.934 0.300", "O 2.361 0.541 1.277", "N -1.198 -0.426 2.537", "C -0.564 0.552 3.431", "C -0.675 1.972 2.904", "N -0.028 2.141 1.571", "O 1.026 -3.503 0.870", "O 0.225 -4.191 -1.785", "O -1.508 -1.061 -2.043", "H -3.384 1.320 -2.015", "H -3.285 2.192 0.223", "H -3.700 -0.147 -0.127", "H 2.963 -2.592 -2.988", "H 2.252 -0.522 -3.955", "H 3.298 -0.547 -1.779", "H -0.790 2.678 -2.925", "H 1.606 2.854 -3.122", "H 0.546 3.281 -1.009", "H 0.937 1.745 1.551", "H 1.722 -0.099 0.883", "H -2.195 -0.219 2.433", "H -1.148 -1.355 2.960", "H -0.359 -0.681 1.074", "H 0.498 0.280 3.542", "H -1.007 0.552 4.442", "H -1.727 2.275 2.795", "H -0.186 2.664 3.603", "H 0.035 3.133 1.320", "H -0.563 1.662 0.803", "H 0.805 -3.956 0.032", "H 0.779 -2.566 0.678", "H 2.942 0.792 0.542", "H 0.476 -3.240 -1.917", "H 0.832 -4.691 -2.349", "H -1.263 -1.799 -2.618"], "saddle 3": ["Si -0.339 -1.025 -3.523", "O 0.241 -1.011 -1.983", "Si -0.564 -0.962 -0.522", "O -0.834 -2.371 0.329", "Si -0.030 -3.729 0.762", "O -2.111 -1.030 -1.304", "Si -3.648 -0.702 -0.894", "O 1.171 -0.911 0.242", "O -1.716 0.023 2.845", "N 0.806 2.111 1.443", "C 1.797 2.878 0.672", "C 2.962 2.024 0.193", "N 2.545 0.963 -0.746", "O 0.960 -0.727 2.981", "O -0.921 0.499 0.209", "O -1.390 2.500 -1.666", "H 0.853 -1.018 -4.409", "H -1.149 0.179 -3.834", "H -1.128 -2.244 -3.821", "H 0.918 -4.152 -0.300", "H -1.031 -4.804 0.968", "H 0.724 -3.543 2.027", "H -3.947 -1.096 0.512", "H -3.974 0.742 -1.034", "H -4.559 -1.461 -1.791", "H 1.163 -0.839 1.230", "H -1.627 0.197 1.881", "H -2.345 -0.711 2.908", "H 1.257 1.643 2.233", "H 0.123 2.753 1.851", "H 1.287 3.326 -0.197", "H 2.220 3.710 1.263", "H 3.453 1.540 1.053", "H 3.704 2.689 -0.278", "H 1.797 -0.066 -0.174", "H 3.370 0.522 -1.160", "H -0.003 -0.516 3.048", "H 1.048 -1.616 3.356", "H 2.018 1.366 -1.526", "H -0.179 1.047 0.658", "H -1.632 2.052 -2.490", "H -1.287 1.770 -1.013"], "intermediate 3": ["Si -0.471 -1.087 -3.844", "O 0.249 -0.784 -2.397", "Si -0.351 -0.804 -0.838", "O -0.338 -2.216 0.054", "Si -1.539 -3.289 0.389", "O -1.987 -1.080 -1.384", "Si -3.384 -0.249 -1.456", "O 1.458 -0.620 -0.321", "O -2.149 0.380 2.246", "N 0.977 2.154 1.277", "C 1.823 3.130 0.575", "C 2.983 2.483 -0.168", "N 2.539 1.549 -1.218", "O 1.981 -0.805 2.300", "O -0.743 0.622 -0.082", "O -0.363 -1.129 3.638", "H 0.587 -0.950 -4.877", "H -1.550 -0.117 -4.157", "H -1.020 -2.464 -3.912", "H -2.713 -2.646 1.026", "H -0.968 -4.265 1.352", "H -1.979 -4.032 -0.818", "H -4.002 -0.080 -0.113", "H -3.216 1.103 -2.053", "H -4.338 -1.011 -2.304", "H 1.638 -0.696 0.657", "H -1.720 0.463 1.358", "H -2.996 -0.058 2.075", "H 1.545 1.576 1.902", "H 0.311 2.647 1.876", "H 1.190 3.682 -0.142", "H 2.250 3.878 1.267", "H 3.611 1.920 0.543", "H 3.609 3.290 -0.587", "H 1.913 0.276 -0.678", "H 3.340 1.255 -1.782", "H 1.136 -0.961 2.799", "H 2.533 -1.579 2.488", "H 1.899 2.021 -1.863", "H -0.017 1.172 0.380", "H -1.062 -0.628 3.142", "H -0.668 -2.049 3.650"], "saddle 4": ["Si 1.027 -1.430 -3.212", "O -0.245 -0.821 -2.370", "Si -0.821 -0.692 -0.837", "O -0.611 -1.997 0.148", "Si -1.625 -3.159 0.723", "O -2.462 -0.894 -1.184", "Si -3.312 -1.243 -2.537", "O 1.410 -0.529 -0.403", "O -2.573 0.659 2.036", "N 0.782 2.110 1.356", "C 1.493 3.238 0.732", "C 2.684 2.790 -0.105", "N 2.297 1.891 -1.202", "O 1.774 -0.804 2.326", "O -0.919 0.779 -0.141", "O -0.719 -0.795 3.454", "H 1.514 -2.697 -2.616", "H 2.140 -0.455 -3.294", "H 0.538 -1.702 -4.586", "H -2.169 -3.981 -0.387", "H -2.752 -2.572 1.486", "H -0.828 -4.026 1.621", "H -3.222 -0.148 -3.538", "H -2.844 -2.500 -3.174", "H -4.734 -1.412 -2.147", "H 1.574 -0.625 0.564", "H -3.342 0.110 1.820", "H -2.074 0.743 1.186", "H 1.436 1.516 1.871", "H 0.118 2.464 2.047", "H 0.778 3.784 0.094", "H 1.865 3.954 1.486", "H 3.402 2.254 0.538", "H 3.196 3.698 -0.472", "H 1.759 0.385 -0.673", "H 3.106 1.699 -1.796", "H 0.874 -0.807 2.740", "H 2.153 -1.668 2.543", "H 1.606 2.345 -1.805", "H -0.155 1.237 0.387", "H -0.710 -0.427 4.350", "H -1.408 -0.275 2.969"], "the products' complex": ["Si 3.524 0.553 0.965", "O 2.683 -0.441 -0.030", "Si 1.261 -1.189 -0.378", "O 0.695 -1.824 1.028", "Si 1.091 -2.676 2.374", "O 1.653 -2.466 -1.334", "Si 2.326 -2.904 -2.766", "O -2.147 2.866 -1.093", "O 0.196 -0.225 -1.042", "N -2.149 0.268 0.202", "C -2.204 0.150 1.687", "C -1.636 1.359 2.413", "N -0.206 1.570 2.159", "O -1.108 -0.879 -3.223", "O -3.021 1.155 -3.165", "O 0.418 2.385 -0.412", "H 3.739 1.862 0.304", "H 2.790 0.762 2.238", "H 4.839 -0.066 1.257", "H 0.137 -2.314 3.448", "H 1.001 -4.132 2.103", "H 2.473 -2.346 2.805", "H 1.801 -4.238 -3.139", "H 3.802 -2.975 -2.632", "H 1.985 -1.923 -3.826", "H -1.174 2.828 -0.874", "H -1.185 0.072 -0.212", "H -2.332 0.452 -3.201", "H -2.426 1.212 -0.124", "H -2.790 -0.404 -0.233", "H -3.258 0.031 1.972", "H -1.668 -0.768 1.964", "H -1.855 1.206 3.486", "H -2.182 2.265 2.101", "H 0.327 0.737 2.421", "H -2.440 3.766 -0.886", "H -0.563 -0.651 -2.409", "H -0.490 -0.812 -3.966", "H 0.139 2.321 2.761", "H -2.706 1.782 -2.482", "H 0.440 1.476 -0.808", "H 0.223 2.156 0.545"], "saddle 5": ["Si -0.491 -1.142 -3.796", "O 0.157 -0.847 -2.309", "Si -0.484 -0.846 -0.789", "O -0.249 -2.223 0.087", "Si -1.272 -3.421 0.570", "O -2.099 -1.126 -1.216", "Si -3.544 -0.367 -1.260", "O 1.648 -0.569 -0.251", "O -2.077 0.417 2.358", "N 1.007 2.125 1.254", "C 1.684 3.195 0.503", "C 2.857 2.686 -0.321", "N 2.453 1.688 -1.325", "O 2.116 -0.817 2.498", "O -0.681 0.572 -0.007", "O -0.354 -1.178 3.758", "H -1.578 -0.183 -4.111", "H -1.021 -2.525 -3.882", "H 0.602 -0.976 -4.782", "H -2.423 -2.876 1.328", "H -0.492 -4.318 1.456", "H -1.772 -4.201 -0.589", "H -4.111 -0.218 0.106", "H -3.435 0.983 -1.872", "H -4.475 -1.187 -2.074", "H 1.991 0.316 -0.686", "H -1.650 0.481 1.470", "H -2.951 0.034 2.188", "H 1.681 1.598 1.817", "H 0.349 2.538 1.919", "H 0.942 3.668 -0.163", "H 2.065 3.984 1.175", "H 3.600 2.216 0.345", "H 3.346 3.559 -0.787", "H 2.164 -1.280 -0.660", "H 3.244 1.467 -1.933", "H 1.238 -0.966 2.914", "H 1.931 -0.724 1.538", "H 1.727 2.072 -1.935", "H 0.075 1.133 0.435", "H -0.687 -2.088 3.765", "H -1.033 -0.655 3.262"], "saddle 6": ["Si -1.088 -1.152 -3.056", "O -0.940 -0.847 -1.443", "Si 0.324 -0.839 -0.391", "O 1.535 -1.413 -1.437", "Si 2.908 -0.792 -2.075", "O 0.373 -2.132 0.655", "Si 1.558 -3.271 0.869", "O 1.047 0.574 -0.006", "O -2.289 -2.743 1.432", "N -2.623 1.755 -0.101", "C -1.726 2.665 -0.833", "C -0.888 3.514 0.116", "N -0.094 2.696 1.051", "O 0.293 0.071 3.410", "O 2.823 0.385 2.097", "O -1.208 -0.197 1.023", "H -2.488 -0.839 -3.427", "H -0.810 -2.578 -3.355", "H -0.170 -0.298 -3.848", "H 2.648 0.461 -2.828", "H 3.468 -1.800 -3.010", "H 3.919 -0.510 -1.023", "H 1.208 -3.998 2.111", "H 2.884 -2.630 1.032", "H 1.598 -4.229 -0.260", "H 0.631 3.270 1.485", "H -1.358 -2.823 1.144", "H -3.248 2.287 0.510", "H 0.560 1.386 0.419", "H -3.228 1.259 -0.759", "H -1.068 2.052 -1.467", "H -2.283 3.346 -1.501", "H -1.547 4.217 0.660", "H -0.196 4.121 -0.486", "H -0.678 2.361 1.820", "H -1.790 0.564 0.639", "H 1.204 0.152 3.058", "H -0.264 0.011 2.605", "H -2.807 -3.107 0.698", "H 2.296 0.435 1.265", "H 3.331 -0.436 2.016", "H -1.816 -0.948 1.190"]}, "run_times": ["search by a learned potential (OrbMol-v2) plus a model of solvation (42 atoms): 1,456 s on 32 vCPUs (AMD EPYC).", "convergence of saddles, with the descents to their ends, by B3LYP-D4 in C-PCM water, in PySCF, 10 runs (42 atoms): 691 to 5,693 s each on 16 vCPUs (AMD EPYC, Intel Xeon).", "relaxation of the lowest candidates by B3LYP-D4 in C-PCM water, in PySCF, 5 runs (42 atoms): 1,072 to 1,302 s each on 16 vCPUs (AMD EPYC, Intel Xeon).", "vibrations by B3LYP-D4 in C-PCM water, in PySCF, 22 runs (42 atoms): 1,053 to 2,234 s each on 32 vCPUs (AMD EPYC, Intel Xeon).", "def2-TZVPD single points in PySCF, in four functionals in SMD water, and in ωB97M-V also in C-PCM and a vacuum, 16 runs (42 atoms): 834 to 1,251 s each on 16 vCPUs (AMD EPYC, Intel Xeon).", "search by a learned potential (OrbMol-v2) plus a model of solvation, 2 runs (18 to 24 atoms): 213 to 1,442 s each on 16 vCPUs (AMD EPYC).", "relaxation of the lowest candidates by B3LYP-D4 in C-PCM water, in PySCF, 2 runs (18 to 24 atoms): 288 to 395 s each on 8 vCPUs (AMD EPYC, Intel Xeon).", "vibrations by B3LYP-D4 in C-PCM water, in PySCF, 2 runs (18 to 24 atoms): 315 to 399 s each on 16 vCPUs (AMD EPYC).", "search by a learned potential (OrbMol-v2) plus a model of solvation (3 atoms): 10 s on 4 vCPUs (AMD EPYC).", "relaxation of the lowest candidates by B3LYP-D4 in C-PCM water, in PySCF (3 atoms): 17 s on 4 vCPUs (AMD EPYC).", "vibrations by B3LYP-D4 in C-PCM water, in PySCF (3 atoms): 7 s on 4 vCPUs (AMD EPYC).", "def2-TZVPD single points in PySCF, in four functionals in SMD water, and in ωB97M-V also in C-PCM and a vacuum, 3 runs (3 to 24 atoms): 18 to 461 s each on 4 vCPUs (AMD EPYC)."]}